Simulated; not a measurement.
{"material": "P4₂/m PdS(001) on Fd-3m Ge(100)", "family": "junctions of semiconductors and insulators", "design": {"substrate": "Ge", "film": "PdS", "fit": 1}, "method": "One abrupt interface between two stoichiometric slabs in vacuum, at 0 K, with the film strained to the substrate. Indices are on the axes of each space group's standard setting. Each crystal was relaxed beforehand in r²SCAN+rVV10 in VASP. The learned potential PET-MAD ranked its faces and endings, and with D3 chose the arrangement, and but for magnetic metals and some other magnets set the film's thinning and inner displacements and each slab's far face, which DFT holds as they are. r²SCAN+rVV10 in our DFT code (PAW, 480 eV, dipole correction) relaxed up to 6 Å on each side of the interface, and the same atoms of each slab alone, for up to three pairs of endings. The values are those of the pair with the highest work of separation less the cost of its two cuts, which is the potential's less what the bare slabs gain in DFT. Band edges are those of the unstrained bulk crystals in HSE06, plus any spin–orbit shift from r²SCAN in VASP, lined up by the atoms' potentials in each slab's middle, and followed to the interface along any field there.", "check_against_measurements": {"summary": "The valence offsets were compared with published measurements on 103 pairs, whatever face was measured, and the conduction offsets on 40, many of them derived from measured gaps. They were 0.91 and 0.93 eV off (root mean square). Half of the valence offsets were within 0.38 eV, but 19 missed by over 1 eV, and the worst by 3.9 eV. Sorted afterwards, those with a face that is said to be made neutral by a partly filled plane, or with a warning of a field, did no better than predicting no change, and those with a gap of over 6 eV were about 1.2 eV off. The work and the dipole are unchecked. About a fifth of the library was added after this comparison: most of its magnets, ordered alloys and semimetals, every crystal of over 24 atoms, and those with Pr, Nd or a noble gas.", "properties": {"valence offset": {"bar": "missed, with a mean error in a change of 0.92 eV, against a bar of 0.35 and 1.76 for predicting no change", "least_change_taken_as_resolved": "0.95 eV"}, "conduction offset": {"bar": "missed, with a mean error in a change of 0.70 eV, against a bar of 0.35 and 1.42 for predicting no change", "least_change_taken_as_resolved": "0.95 eV"}}}, "known_limit": "Our DFT code often warns that a k-mesh, which is shifted off Γ, lacks the crystal's symmetry. For 107 bulk crystals with that warning, the HSE06 gaps were within 0.1 eV of VASP's. Its effect on the slabs is untested.", "warnings": ["Nothing tests how far the two crystals would react in time, or whether this interface could be grown. Other faces, endings or oxygen contents can give very different values."], "caution": "Some of these results are doubtful; see the notes after them.", "substrate": {"formula": "Ge", "space_group": "Fd-3m", "lattice_lengths_A": [5.658, 5.658, 5.658], "face": "(100)", "cells_in_the_ending": 1, "outer_planes_before_relaxing": "Ge, Ge at 1.4 Å, Ge at 2.8 Å", "hse06_gap_eV": 0.67, "r2scan_rvv10_gap_without_spin_orbit_coupling_eV": 0.44, "spin_orbit_coupling_included": true, "bare_ionisation_energy_eV": 4.46, "bare_electron_affinity_eV": 3.79}, "film": {"formula": "PdS", "space_group": "P4_2/m", "lattice_lengths_A": [6.448, 6.448, 6.615], "face": "(001)", "cells_in_the_ending": 2, "outer_planes_before_relaxing": "Pd₃, Pd₂S₈ at 1.7 Å", "on_the_relaxed_bare_face": "each element's outermost atom lies at a depth of 0.0 Å for Pd and 0.3 Å for S", "note": "The lattice lengths are the unstrained crystal's, and the bare levels the strained film's.", "hse06_gap_eV": 0.88, "r2scan_rvv10_gap_without_spin_orbit_coupling_eV": 0.17, "spin_orbit_coupling_included": true, "bare_ionisation_energy_eV": 6.2, "bare_electron_affinity_eV": 5.32}, "fit": "2 cells of PdS(001) on 5 of Ge(100), with [110] along [01-3], in 80.0 Å² and 202 atoms; the film is strained by −1.9% and −1.9% in the plane and +2.1% along its normal", "values": {"valence_offset_eV": -0.92, "conduction_offset_eV": -0.71, "work_of_separation_J_per_m2": 1.59, "shortest_distance_across_A": 2.31, "interface_dipole_eV": 0.82, "alignment": "a broken gap (type III), with the lower conduction edge in PdS and the higher valence edge in Ge"}, "standard_errors": {"valence_offset_eV": 0.2, "conduction_offset_eV": 0.2, "interface_dipole_eV": 0.2}, "definitions": {"valence_offset_eV": "The film's valence edge less the substrate's.", "conduction_offset_eV": "The film's conduction edge less the substrate's.", "work_of_separation_J_per_m2": "The energy to part the interface into two relaxed slabs, with the film still strained.", "shortest_distance_across_A": "The shortest distance between an atom of the substrate and one of the film.", "interface_dipole_eV": "How far joining raises the film's levels against the substrate's, from where a common vacuum level puts them.", "standard_errors": "Rough allowances for tied endings, a field in a slab, charge in r²SCAN's bands or a semimetal's gap on the k-mesh. They aren't statistical, and leave out the method's own error."}, "search": ["the learned potential PET-MAD, with D3's dispersion, relaxed 32 placings, and has a work of separation of 1.58 J/m² for this one", "Ge ends, before relaxing and in one cell of its face, in Ge, Ge at 1.4 Å, Ge at 2.8 Å", "PdS(001) is made neutral by a partly filled outer plane, and ends, before relaxing and in 2 cells of its face, in Pd₃, Pd₂S₈ at 1.7 Å", "the far face of Ge, away from the interface, is capped with hydrogen, which the count of atoms includes"], "other_endings": [], "bonding": "shortest distance across 2.31 Å (S–Ge, the film's atom first); contacts within 1.17 times their covalent radii and 0.7 Å of both atoms' shortest: S–Ge 6.2 per nm² at 2.31–2.44 Å, Pd–Ge 12.5 per nm² at 2.42–2.63 Å", "structure": {"cell_A": [[4.001, 8.002, 0.0], [-8.002, 4.001, 0.0], [0.0, 0.0, 60.48]], "symbols": "Ge Ge Ge Ge Ge Ge Ge Ge Ge Ge Ge Ge Ge Ge Ge Ge H H Ge Ge Ge Ge Ge Ge Ge Ge Ge Ge Ge Ge Ge Ge Ge Ge H H Ge Ge Ge Ge Ge Ge Ge Ge Ge Ge Ge Ge Ge Ge Ge Ge H H Ge Ge Ge Ge Ge Ge Ge Ge Ge Ge Ge Ge Ge Ge Ge Ge H H Ge Ge Ge Ge Ge Ge Ge Ge Ge Ge Ge Ge Ge Ge Ge Ge H H Pd Pd Pd S S S S Pd Pd S S S S Pd Pd Pd Pd Pd Pd S S S S Pd Pd S S S S Pd Pd Pd Pd Pd Pd S S S S Pd Pd S S S S Pd Pd Pd Pd Pd Pd S S S S Pd Pd S S S S Pd Pd Pd Pd Pd Pd S S S S Pd Pd S S S S Pd Pd Pd Pd Pd Pd S S S S Pd Pd S S S S Pd Pd Pd Pd Pd Pd S S S S Pd Pd S S S S Pd Pd Pd", "substrate_atoms": 90, "positions_from_the_learned_potential_A": [[-4.0, 6.01, 8.38], [-4.0, 4.01, 9.76], [-2.0, 4.01, 11.17], [-2.0, 6.01, 12.59], [-4.0, 6.0, 14.01], [-4.0, 8.0, 15.42], [-2.0, 8.0, 16.84], [-2.0, 6.0, 18.25], [-4.0, 6.0, 19.67], [-4.0, 4.0, 21.08], [-2.0, 4.0, 22.5], [-2.0, 6.0, 23.91], [-3.99, 5.98, 25.36], [-3.99, 3.95, 26.77], [-2.05, 3.84, 28.26], [-2.65, 5.64, 29.76], [-2.81, 6.02, 7.44], [-5.19, 6.01, 7.45], [-4.0, 10.01, 8.38], [-4.0, 8.01, 9.76], [-2.0, 8.01, 11.17], [-2.0, 10.01, 12.59], [-4.0, 10.0, 14.01], [-4.0, 12.0, 15.42], [-6.0, 4.0, 16.84], [-2.0, 10.0, 18.25], [-4.0, 10.0, 19.67], [-4.0, 8.0, 21.08], [-2.0, 8.0, 22.5], [-2.0, 10.0, 23.91], [-4.0, 9.97, 25.35], [-3.99, 7.96, 26.82], [-1.94, 8.08, 28.24], [-2.75, 10.1, 29.43], [-2.81, 10.02, 7.44], [2.81, 6.01, 7.45], [0.01, 2.01, 8.38], [0.0, 0.01, 9.76], [-6.0, 4.01, 11.17], [-6.0, 6.01, 12.59], [-0.0, 2.0, 14.01], [-0.0, 4.0, 15.42], [-6.0, 8.0, 16.84], [-6.0, 6.0, 18.25], [0.0, 2.0, 19.67], [0.0, 0.0, 21.08], [-6.0, 4.0, 22.5], [-6.0, 6.0, 23.91], [-0.02, 2.01, 25.28], [-7.95, 4.05, 26.68], [-6.01, 3.99, 28.14], [-6.06, 5.64, 29.96], [-6.81, 6.02, 7.44], [-1.19, 2.01, 7.45], [0.01, 6.01, 8.38], [0.0, 4.01, 9.76], [-6.0, 8.01, 11.17], [2.0, 6.01, 12.59], [-0.0, 6.0, 14.01], [-0.0, 8.0, 15.42], [2.0, 8.0, 16.84], [2.0, 6.0, 18.25], [0.0, 6.0, 19.67], [-0.0, 4.0, 21.08], [-6.0, 8.0, 22.5], [2.0, 6.0, 23.91], [-0.0, 6.01, 25.4], [-0.03, 3.92, 26.8], [-6.01, 7.77, 28.28], [1.08, 5.89, 28.97], [1.19, 6.02, 7.44], [-1.19, 6.01, 7.45], [-4.0, 2.01, 8.38], [0.0, 8.01, 9.76], [2.0, 8.01, 11.17], [-2.0, 2.0, 12.59], [-0.0, 10.0, 14.01], [-4.0, 4.0, 15.42], [-2.0, 4.0, 16.84], [-2.0, 2.0, 18.25], [-4.0, 2.0, 19.67], [-0.0, 8.0, 21.08], [2.0, 8.0, 22.5], [-2.0, 2.0, 23.91], [-4.0, 2.02, 25.29], [0.06, 8.1, 26.77], [2.17, 8.01, 28.2], [-1.95, 1.89, 29.84], [-2.81, 2.02, 7.44], [-1.19, 10.01, 7.45], [2.35, 8.38, 52.69], [-3.75, 8.98, 53.04], [-3.53, 6.32, 52.61], [-3.18, 2.09, 52.38], [-3.85, 10.97, 52.11], [-5.45, 7.78, 52.26], [-2.03, 4.6, 52.29], [0.28, 4.37, 52.19], [-1.46, 10.32, 52.26], [0.92, 6.61, 52.01], [-0.18, 2.11, 51.97], [-5.09, 4.6, 51.96], [-1.73, 7.95, 52.61], [-6.66, 5.33, 50.41], [-1.95, 1.98, 50.37], [2.62, 6.75, 50.34], [-0.7, 7.36, 50.55], [-4.09, 7.9, 50.36], [-3.36, 4.7, 50.34], [-0.19, 2.09, 48.84], [0.78, 6.62, 48.89], [-2.24, 8.06, 48.94], [-5.15, 4.57, 48.83], [0.32, 4.35, 48.7], [-1.7, 10.31, 48.72], [-3.94, 10.89, 48.54], [-3.44, 1.8, 48.56], [-1.92, 4.88, 48.53], [-5.44, 7.81, 48.53], [-2.69, 3.35, 47.02], [0.81, 8.04, 47.02], [-0.19, 0.64, 47.01], [-4.69, 9.35, 47.02], [-5.19, 6.04, 47.02], [-2.19, 6.64, 47.01], [-3.44, 1.79, 45.48], [-3.94, 10.9, 45.47], [-5.44, 7.79, 45.48], [-1.94, 4.9, 45.47], [0.31, 4.34, 45.33], [-1.69, 10.34, 45.33], [0.87, 6.59, 45.18], [-0.24, 2.09, 45.18], [-5.13, 4.59, 45.18], [-2.24, 8.09, 45.18], [-6.69, 5.34, 43.64], [-1.99, 1.84, 43.64], [2.61, 6.84, 43.64], [-0.68, 7.34, 43.64], [-3.99, 7.84, 43.64], [-3.39, 4.84, 43.64], [-0.24, 2.09, 42.1], [0.87, 6.59, 42.1], [-2.24, 8.09, 42.1], [-5.13, 4.59, 42.1], [0.31, 4.34, 41.95], [-1.69, 10.34, 41.95], [-3.94, 10.9, 41.8], [-3.44, 1.79, 41.8], [-1.94, 4.9, 41.8], [-5.44, 7.79, 41.8], [-2.69, 3.35, 40.26], [0.81, 8.04, 40.26], [-0.19, 0.64, 40.26], [-4.69, 9.35, 40.26], [-5.19, 6.04, 40.26], [-2.19, 6.64, 40.26], [-3.44, 1.79, 38.72], [-3.94, 10.9, 38.72], [-5.44, 7.79, 38.72], [-1.94, 4.9, 38.72], [0.31, 4.34, 38.57], [-1.69, 10.34, 38.57], [0.87, 6.59, 38.43], [-0.24, 2.09, 38.42], [-5.13, 4.59, 38.43], [-2.24, 8.09, 38.42], [-6.69, 5.34, 36.88], [-1.99, 1.84, 36.88], [2.61, 6.84, 36.88], [-0.68, 7.34, 36.88], [-3.99, 7.84, 36.88], [-3.39, 4.84, 36.88], [-0.24, 2.11, 35.34], [0.86, 6.62, 35.32], [-2.23, 8.06, 35.31], [-5.13, 4.55, 35.38], [0.27, 4.36, 35.2], [-1.65, 10.31, 35.17], [-3.89, 10.94, 35.1], [-3.41, 1.78, 34.99], [-1.99, 4.84, 34.99], [-5.49, 7.77, 35.13], [-2.68, 3.28, 33.39], [0.9, 8.04, 33.47], [-0.1, 0.67, 33.5], [-4.65, 9.32, 33.65], [-5.31, 6.0, 33.6], [-2.17, 6.61, 33.48], [-3.32, 1.71, 31.76], [-3.79, 10.83, 32.18], [-5.52, 7.8, 32.19], [-1.92, 4.89, 31.9], [0.31, 4.3, 31.81], [-1.62, 10.29, 31.74], [0.98, 6.52, 31.68], [-0.08, 2.05, 31.24], [-5.07, 4.54, 31.73], [-2.26, 8.03, 31.61], [3.0, 6.66, 30.26], [-0.7, 7.05, 30.09], [-4.3, 7.29, 30.33]], "relaxed_positions_A": [[-4.0, 6.01, 8.38], [-4.0, 4.01, 9.76], [-2.0, 4.01, 11.17], [-2.0, 6.01, 12.59], [-4.0, 6.0, 14.01], [-4.0, 8.0, 15.42], [-2.0, 8.0, 16.84], [-2.0, 6.0, 18.25], [-4.0, 6.0, 19.67], [-4.0, 4.0, 21.08], [-2.0, 4.0, 22.5], [-2.0, 6.0, 23.91], [-3.99, 5.97, 25.35], [-3.99, 3.94, 26.77], [-2.05, 3.87, 28.28], [-2.72, 5.74, 29.72], [-2.81, 6.02, 7.44], [-5.19, 6.01, 7.45], [-4.0, 10.01, 8.38], [-4.0, 8.01, 9.76], [-2.0, 8.01, 11.17], [-2.0, 10.01, 12.59], [-4.0, 10.0, 14.01], [-4.0, 12.0, 15.42], [-6.0, 4.0, 16.84], [-2.0, 10.0, 18.25], [-4.0, 10.0, 19.67], [-4.0, 8.0, 21.08], [-2.0, 8.0, 22.5], [-2.0, 10.0, 23.91], [-3.99, 9.98, 25.35], [-3.98, 7.96, 26.78], [-1.93, 8.05, 28.2], [-2.72, 10.01, 29.45], [-2.81, 10.02, 7.44], [2.81, 6.01, 7.45], [0.01, 2.01, 8.38], [0.0, 0.01, 9.76], [-6.0, 4.01, 11.17], [-6.0, 6.01, 12.59], [0.0, 2.0, 14.01], [0.0, 4.0, 15.42], [-6.0, 8.0, 16.84], [-6.0, 6.0, 18.25], [0.0, 2.0, 19.67], [0.0, 0.0, 21.08], [-6.0, 4.0, 22.5], [-6.0, 6.0, 23.91], [-0.02, 1.99, 25.27], [-7.95, 4.04, 26.71], [-6.01, 3.96, 28.18], [-6.0, 5.65, 29.97], [-6.81, 6.02, 7.44], [-1.19, 2.01, 7.45], [0.01, 6.01, 8.38], [0.0, 4.01, 9.76], [-6.0, 8.01, 11.17], [2.0, 6.01, 12.59], [0.0, 6.0, 14.01], [0.0, 8.0, 15.42], [2.0, 8.0, 16.84], [2.0, 6.0, 18.25], [0.0, 6.0, 19.67], [0.0, 4.0, 21.08], [-6.0, 8.0, 22.5], [2.0, 6.0, 23.91], [-0.01, 6.0, 25.38], [-0.07, 3.92, 26.75], [-6.04, 7.7, 28.16], [1.04, 5.79, 28.94], [1.19, 6.02, 7.44], [-1.19, 6.01, 7.45], [-4.0, 2.01, 8.38], [0.0, 8.01, 9.76], [2.0, 8.01, 11.17], [-2.0, 2.0, 12.59], [0.0, 10.0, 14.01], [-4.0, 4.0, 15.42], [-2.0, 4.0, 16.84], [-2.0, 2.0, 18.25], [-4.0, 2.0, 19.67], [0.0, 8.0, 21.08], [2.0, 8.0, 22.5], [-2.0, 2.0, 23.91], [-3.99, 2.0, 25.29], [0.09, 8.07, 26.77], [2.15, 7.94, 28.25], [-1.93, 1.89, 29.81], [-2.81, 2.02, 7.44], [-1.19, 10.01, 7.45], [2.36, 8.41, 52.69], [-3.74, 9.0, 53.04], [-3.52, 6.34, 52.61], [-3.17, 2.11, 52.38], [-3.83, 10.99, 52.11], [-5.44, 7.8, 52.27], [-2.01, 4.63, 52.29], [0.29, 4.39, 52.19], [-1.45, 10.34, 52.26], [0.94, 6.63, 52.01], [-0.17, 2.13, 51.97], [-5.08, 4.62, 51.96], [-1.72, 7.97, 52.61], [-6.64, 5.35, 50.41], [-1.93, 2.0, 50.37], [2.63, 6.77, 50.34], [-0.69, 7.39, 50.55], [-4.07, 7.92, 50.37], [-3.35, 4.72, 50.34], [-0.18, 2.11, 48.84], [0.79, 6.64, 48.89], [-2.23, 8.09, 48.94], [-5.14, 4.59, 48.83], [0.33, 4.38, 48.7], [-1.68, 10.34, 48.72], [-3.92, 10.91, 48.54], [-3.42, 1.82, 48.56], [-1.9, 4.91, 48.53], [-5.42, 7.83, 48.53], [-2.68, 3.37, 47.02], [0.83, 8.07, 47.02], [-0.17, 0.67, 47.02], [-4.68, 9.37, 47.02], [-5.17, 6.07, 47.02], [-2.17, 6.67, 47.02], [-3.42, 1.81, 45.48], [-3.92, 10.92, 45.47], [-5.42, 7.82, 45.48], [-1.92, 4.92, 45.47], [0.33, 4.36, 45.33], [-1.67, 10.37, 45.33], [0.88, 6.62, 45.18], [-0.22, 2.11, 45.18], [-5.12, 4.62, 45.18], [-2.22, 8.12, 45.18], [-6.67, 5.36, 43.64], [-1.97, 1.87, 43.64], [2.63, 6.87, 43.64], [-0.67, 7.36, 43.64], [-3.97, 7.87, 43.64], [-3.37, 4.87, 43.64], [-0.23, 2.11, 42.1], [0.88, 6.61, 42.1], [-2.23, 8.12, 42.1], [-5.12, 4.61, 42.1], [0.33, 4.36, 41.95], [-1.67, 10.36, 41.95], [-3.92, 10.92, 41.8], [-3.42, 1.81, 41.8], [-1.92, 4.92, 41.8], [-5.42, 7.81, 41.8], [-2.68, 3.37, 40.26], [0.83, 8.07, 40.26], [-0.17, 0.67, 40.26], [-4.68, 9.37, 40.26], [-5.17, 6.07, 40.26], [-2.17, 6.67, 40.26], [-3.42, 1.81, 38.72], [-3.92, 10.92, 38.72], [-5.42, 7.82, 38.72], [-1.92, 4.92, 38.72], [0.33, 4.36, 38.57], [-1.67, 10.37, 38.57], [0.88, 6.62, 38.43], [-0.22, 2.11, 38.42], [-5.12, 4.62, 38.43], [-2.22, 8.12, 38.42], [-6.67, 5.36, 36.88], [-1.97, 1.87, 36.89], [2.63, 6.87, 36.88], [-0.67, 7.36, 36.88], [-3.97, 7.87, 36.89], [-3.37, 4.87, 36.88], [-0.24, 2.14, 35.35], [0.88, 6.64, 35.32], [-2.22, 8.09, 35.32], [-5.11, 4.57, 35.38], [0.28, 4.38, 35.19], [-1.63, 10.33, 35.19], [-3.87, 10.96, 35.11], [-3.37, 1.8, 34.98], [-1.97, 4.88, 34.99], [-5.47, 7.81, 35.13], [-2.64, 3.32, 33.37], [0.92, 8.05, 33.46], [-0.11, 0.7, 33.52], [-4.62, 9.36, 33.62], [-5.3, 6.02, 33.59], [-2.15, 6.66, 33.48], [-3.29, 1.74, 31.72], [-3.78, 10.9, 32.14], [-5.51, 7.8, 32.17], [-1.92, 4.95, 31.87], [0.29, 4.34, 31.88], [-1.59, 10.31, 31.81], [1.0, 6.52, 31.7], [-0.07, 2.08, 31.2], [-5.05, 4.58, 31.78], [-2.22, 8.07, 31.62], [3.0, 6.47, 30.23], [-0.68, 7.05, 30.08], [-4.41, 7.47, 30.14]], "largest_force_eV_per_A": 0.058}, "notes_on_the_results": {"warnings": ["Alone, the slab of PdS has states deep in its gap, as a face that isn't fully reconstructed does. Its bare levels, the dipole and the work may therefore be far from a real surface's, and so may the line-up where the crystals hardly bond.", "In r²SCAN's narrower gaps the two crystals' bands overlap, so charge that passes between them may make the offsets too small.", "The joined cell has rearranged, moving an atom of Pd in PdS by 2.8 Å, and another search could end elsewhere.", "Alone, the slab of Ge has rearranged, moving an atom of Ge by 1.2 Å, much as in the joined cell. Its bare levels are that slab's, and the work is measured against it.", "Alone, the slab of PdS has rearranged, moving an atom of Pd by 1.8 Å. Its bare levels are that slab's, and the work is measured against it."]}, "run_times": ["structure search with the learned potential PET-MAD and D3 (202 atoms): 468 s on 16 vCPUs (Intel Xeon).", "r²SCAN+rVV10 potentials and edges of a bulk crystal in our DFT code, 2 runs (2 to 16 atoms): 3 to 8 s each on 16 vCPUs (AMD EPYC, Intel Xeon).", "HSE06 band edges of a bulk crystal in our DFT code, 2 runs (2 to 16 atoms): 4 to 10 s each on 16 vCPUs (AMD EPYC).", "r²SCAN+rVV10 relaxation of a slab in our DFT code, 3 runs (90 to 202 atoms): 130 to 702 s each on 16 vCPUs (AMD EPYC, Intel Xeon).", "r²SCAN+rVV10 single point of a slab in our DFT code (202 atoms): 432 s on 60 vCPUs (AMD EPYC).", "r²SCAN+rVV10 single point of a slab in our DFT code, 2 runs (90 to 112 atoms): 140 to 157 s each on 16 vCPUs (AMD EPYC)."]}